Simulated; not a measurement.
{"material": "I4₁md NbP(101) on F-43m CdSe(110)", "family": "metals on semiconductors and insulators", "design": {"substrate": "CdSe F-43m", "film": "NbP", "fit": 1}, "method": "One abrupt interface between two stoichiometric slabs in vacuum, at 0 K, with the film strained to the substrate. Indices are on the axes of each space group's standard setting. Each crystal was relaxed beforehand in r²SCAN+rVV10 in VASP. The learned potential PET-MAD ranked its faces and endings, and with D3 chose the arrangement, and but for magnetic metals and some other magnets set the film's thinning and inner displacements and each slab's far face, which DFT holds as they are. r²SCAN+rVV10 in our DFT code (PAW, 480 eV, dipole correction) relaxed up to 6 Å on each side of the interface, and the same atoms of each slab alone, for up to three pairs of endings. The values are those of the pair with the highest work of separation less the cost of its two cuts, which is the potential's less what the bare slabs gain in DFT. Band edges are those of the unstrained bulk crystals in HSE06, plus any spin–orbit shift from r²SCAN in VASP, lined up by the atoms' potentials in each slab's middle, and followed to the interface along any field there.", "check_against_measurements": {"summary": "The barriers were compared with published measurements on 249 pairs, whatever face was measured and with a pair's two barriers related by its measured gap, and were 0.45 eV off for electrons and 0.53 for holes (root mean square), with the largest misses on wide gaps. Their differences between two substrates under one metal beat predicting none, though for electrons only narrowly without the gaps of over 5 eV, but those between two metals on one substrate didn't: they were 0.44 eV off against 0.38, though 70% of those measured at 0.2 eV or more had the right sign. The works were compared with those of 62 pairs, mostly from liquid drops on ceramics or glass and then raised by 28% (the median by which the solid metals' calculated surface energies exceed their liquids' measured surface tensions), and were 0.76 J/m² too high on average, most of all on nitrides, SiC and diamond, and their differences were worse than predicting none (1.04 against 0.54 J/m²). The dipole is unchecked. Where two metals' barriers were calculated to differ by 0.65 eV or more, the measured difference was typically a third of that, so a ranking of metals is the calculation's, and may not hold in real contacts. The 25 electron barriers that were calculated at 0.6 eV or less, with 1.5 eV or more for holes, were 0.5 eV too low on average. About a fifth of the library was added after this comparison: most of its magnets, ordered alloys and semimetals, every crystal of over 24 atoms, and those with Pr, Nd or a noble gas. Eleven electron barriers with those metals, seven of them Cr's, were then 0.77 eV off, or 0.43 without Cr on BN, which was 2.2 eV too low. Three more were stopped unfinished.", "properties": {"electron barrier": {"bar": "missed, with an error in a change of substrate of 0.63 eV, against a bar of 0.40 and 1.31 for predicting no change", "least_change_taken_as_resolved": "0.65 eV"}, "hole barrier": {"bar": "missed, with an error in a change of substrate of 0.80 eV, against a bar of 0.40 and 1.71 for predicting no change", "least_change_taken_as_resolved": "0.8 eV"}}, "failed": {"a barrier's change between two metals on one substrate": "an error of 0.44 eV, against a bar of 0.40 and 0.38 for predicting no change", "work of separation": "an error in a change of 1.04 J/m², against a bar of 0.45 and 0.54 for predicting no change"}}, "known_limit": "Against measurements of liquid metals on crystals with a gap, this method's works of separation did worse than predicting no change. They are those of ideal, clean faces, and can be many times the measured ones, above all on diamond, SiC and nitrides. Our DFT code often warns that a k-mesh, which is shifted off Γ, lacks the crystal's symmetry. For 107 bulk crystals with that warning, the HSE06 gaps were within 0.1 eV of VASP's. Its effect on the slabs is untested.", "warnings": ["Nothing tests how far the two crystals would react in time, or whether this interface could be grown. Other faces, endings or oxygen contents can give very different values."], "caution": "Some of these results are doubtful; see the notes after them.", "substrate": {"formula": "CdSe", "space_group": "F-43m", "lattice_lengths_A": [6.111, 6.111, 6.111], "face": "(110)", "cells_in_the_ending": 1, "outer_planes_before_relaxing": "CdSe, CdSe at 2.2 Å", "on_the_relaxed_bare_face": "each element's outermost atom lies at a depth of 0.0 Å for Se and 0.7 Å for Cd", "hse06_gap_eV": 1.39, "r2scan_rvv10_gap_without_spin_orbit_coupling_eV": 1.01, "spin_orbit_coupling_included": true, "bare_ionisation_energy_eV": 6.18, "bare_electron_affinity_eV": 4.79}, "film": {"formula": "NbP", "space_group": "I4_1md", "lattice_lengths_A": [3.334, 3.334, 11.399], "face": "(101)", "cells_in_the_ending": 1, "outer_planes_before_relaxing": "P, Nb at 0.5 Å, Nb at 1.3 Å, P at 2.4 Å", "on_the_relaxed_bare_face": "each element's outermost atom lies at a depth of 0.0 Å for P and 0.5 Å for Nb", "note": "The lattice lengths are the unstrained crystal's, and the bare levels the strained film's.", "bare_work_function_eV": 4.54}, "fit": "5 cells of NbP(101) on 4 of CdSe(110), with [15-1] along [1-1-1], in 105.6 Å² and 168 atoms; the film is strained by +3.7% and +2.9% in the plane and −2.3% along its normal", "values": {"electron_barrier_eV": -0.32, "hole_barrier_eV": 1.71, "work_of_separation_J_per_m2": 1.67, "shortest_distance_across_A": 2.58, "interface_dipole_eV": 0.06}, "standard_errors": {"electron_barrier_eV": 0.32, "hole_barrier_eV": 0.32, "interface_dipole_eV": 0.32}, "definitions": {"electron_barrier_eV": "The substrate's conduction edge less the Fermi level.", "hole_barrier_eV": "The Fermi level less the substrate's valence edge.", "work_of_separation_J_per_m2": "The energy to part the interface into two relaxed slabs, with the film still strained.", "shortest_distance_across_A": "The shortest distance between an atom of the substrate and one of the film.", "interface_dipole_eV": "How far joining raises the film's levels against the substrate's, from where a common vacuum level puts them.", "standard_errors": "Rough allowances for tied endings, a field in a slab, charge in r²SCAN's bands or a semimetal's gap on the k-mesh. They aren't statistical, and leave out the method's own error."}, "search": ["the learned potential PET-MAD, with D3's dispersion, relaxed 32 placings of 2 pairs of endings, and has a work of separation of 1.94 J/m² for this one", "CdSe ends, before relaxing and in one cell of its face, in CdSe, CdSe at 2.2 Å", "NbP ends, before relaxing and in one cell of its face, in P, Nb at 0.5 Å, Nb at 1.3 Å, P at 2.4 Å"], "other_endings": ["in the same DFT with NbP ending in P, P at 0.8 Å, Nb at 1.3 Å, Nb at 2.1 Å, which ranks 0.82 J/m² behind: electron barrier −0.19 eV, hole barrier 1.58 eV, dipole +0.82 eV and work of separation 1.02 J/m², with a bare work function of 5.42 eV for NbP and P–Se nearest across (its joined cell's furthest atom, of Se, moved 0.67 Å; less sure, for charge in r²SCAN's own bands and a negative barrier)"], "bonding": "shortest distance across 2.58 Å (P–Cd, the film's atom first); contacts within 1.17 times their covalent radii and 0.7 Å of both atoms' shortest: P–Cd 4.7 per nm² at 2.58–2.61 Å, Nb–Se 11.4 per nm² at 2.62–2.75 Å, Nb–Cd 5.7 per nm² at 2.83–3.20 Å", "structure": {"cell_A": [[8.642, 6.111, 0.0], [-8.642, 6.111, 0.0], [0.0, 0.0, 50.4]], "symbols": "Cd Se Cd Se Cd Se Cd Se Cd Se Cd Se Cd Se Cd Se Cd Se Cd Se Cd Se Cd Se Cd Se Cd Se Cd Se Cd Se Cd Se Cd Se Cd Se Cd Se Cd Se Cd Se Cd Se Cd Se Cd Se Cd Se Cd Se Cd Se Cd Se Cd Se Cd Se Cd Se Cd Se Cd Se Cd Se Cd Se Cd Se Cd Se Cd Se Cd Se Cd Se Cd Se Cd Se Cd Se P Nb Nb P P Nb Nb P P Nb Nb P P Nb Nb P P Nb Nb P P Nb Nb P P Nb Nb P P Nb Nb P P Nb Nb P P Nb Nb P P Nb Nb P P Nb Nb P P Nb Nb P P Nb Nb P P Nb Nb P P Nb Nb P P Nb Nb P P Nb Nb P P Nb Nb P P Nb Nb P", "substrate_atoms": 88, "positions_from_the_learned_potential_A": [[-4.32, 6.59, 8.42], [-2.15, 7.8, 7.69], [-2.16, 9.18, 9.91], [4.32, 4.6, 10.08], [-4.32, 6.15, 12.24], [-2.16, 7.68, 12.15], [-2.16, 9.17, 14.34], [4.32, 4.58, 14.34], [-4.32, 6.11, 16.51], [-2.16, 7.64, 16.51], [-2.16, 9.17, 18.67], [4.32, 4.58, 18.67], [-4.32, 6.11, 20.83], [-2.16, 7.64, 20.83], [-2.16, 9.17, 22.99], [4.32, 4.58, 22.99], [-4.23, 6.27, 24.99], [-2.09, 7.75, 25.3], [-2.21, 9.33, 27.48], [4.09, 4.36, 27.04], [-3.3, 5.71, 29.19], [-1.55, 8.84, 30.13], [0.0, 0.48, 8.42], [2.17, 1.69, 7.69], [2.17, 3.07, 9.91], [0.0, 4.6, 10.08], [0.01, 0.04, 12.24], [2.16, 1.57, 12.15], [2.16, 3.06, 14.34], [-0.0, 4.58, 14.34], [0.0, 0.0, 16.51], [-6.48, 7.64, 16.51], [2.16, 3.06, 18.67], [-0.0, 4.58, 18.67], [-0.0, 0.0, 20.83], [2.16, 1.53, 20.83], [2.16, 3.06, 22.99], [0.0, 4.58, 22.99], [0.0, 0.02, 25.04], [-6.48, 7.61, 25.07], [1.88, 2.73, 27.37], [-0.07, 4.68, 27.46], [-7.82, 6.63, 28.84], [3.64, 2.74, 30.19], [0.0, 6.59, 8.42], [2.17, 7.8, 7.69], [2.17, 9.18, 9.91], [0.0, 10.71, 10.08], [0.01, 6.15, 12.24], [2.16, 7.68, 12.15], [2.16, 9.17, 14.34], [0.0, 10.69, 14.34], [0.0, 6.11, 16.51], [2.16, 7.64, 16.51], [2.16, 9.17, 18.67], [0.0, 10.69, 18.67], [-0.0, 6.11, 20.83], [2.16, 7.64, 20.83], [2.16, 9.17, 22.99], [0.0, 10.69, 22.99], [0.01, 6.11, 25.15], [2.13, 7.72, 25.29], [2.08, 9.28, 27.43], [-0.04, 10.83, 27.24], [0.22, 3.23, 29.78], [1.94, 8.82, 30.12], [4.33, 6.59, 8.42], [-2.15, 1.69, 7.69], [-2.16, 3.07, 9.91], [-4.32, 4.6, 10.08], [4.33, 6.15, 12.24], [-2.16, 1.57, 12.15], [-2.16, 3.06, 14.34], [-4.32, 4.58, 14.34], [4.32, 6.11, 16.51], [6.48, 7.64, 16.51], [-2.16, 3.06, 18.67], [-4.32, 4.58, 18.67], [4.32, 6.11, 20.83], [-2.16, 1.53, 20.83], [-2.16, 3.06, 22.99], [-4.32, 4.58, 22.99], [4.23, 6.14, 25.09], [6.44, 7.6, 25.15], [-2.19, 3.24, 27.05], [-4.39, 4.68, 27.11], [3.7, 5.63, 29.19], [-3.14, 2.7, 30.1], [0.2, 11.46, 42.71], [-1.52, 7.44, 41.54], [-1.52, 10.87, 40.93], [0.21, 8.95, 40.49], [-8.44, 6.1, 39.55], [-1.52, 8.48, 38.59], [7.12, 5.63, 37.76], [0.21, 9.88, 37.3], [0.21, 0.95, 36.48], [-1.52, 9.42, 35.45], [7.12, 6.59, 34.65], [0.21, 10.82, 34.16], [-1.52, 7.99, 33.37], [-1.52, 10.34, 32.33], [0.2, 7.44, 31.56], [0.21, 11.76, 31.17], [-4.99, 5.35, 42.71], [1.94, 7.44, 41.54], [-6.71, 4.76, 40.93], [3.66, 8.95, 40.49], [-4.98, 6.1, 39.55], [1.94, 8.48, 38.59], [-6.71, 5.63, 37.76], [-4.98, 3.77, 37.3], [-4.98, 7.07, 36.48], [1.94, 9.42, 35.45], [-6.71, 6.59, 34.65], [-4.98, 4.71, 34.15], [1.94, 7.98, 33.35], [1.93, 10.33, 32.33], [3.69, 7.44, 31.55], [-5.01, 5.65, 31.17], [-1.53, 5.35, 42.71], [5.4, 7.44, 41.54], [-3.25, 4.76, 40.93], [-1.52, 2.84, 40.49], [-1.52, 6.1, 39.55], [-3.25, 2.37, 38.59], [-3.25, 5.63, 37.76], [-1.52, 3.77, 37.3], [-1.52, 7.07, 36.48], [-3.25, 3.31, 35.46], [-3.25, 6.59, 34.66], [-1.54, 4.72, 34.17], [5.38, 7.99, 33.37], [-3.24, 4.22, 32.34], [-1.51, 1.33, 31.64], [-1.48, 5.61, 31.08], [5.39, 5.35, 42.71], [-4.98, 7.44, 41.54], [3.67, 4.76, 40.93], [-3.25, 8.95, 40.49], [5.39, 6.1, 39.55], [-4.98, 8.48, 38.59], [3.66, 5.63, 37.76], [-3.25, 9.88, 37.3], [5.39, 7.07, 36.48], [3.67, 3.32, 35.47], [3.66, 6.59, 34.65], [5.4, 4.71, 34.17], [-4.97, 7.99, 33.39], [3.66, 4.23, 32.38], [-3.26, 7.44, 31.59], [5.42, 5.64, 31.15], [1.93, 5.35, 42.71], [0.21, 1.32, 41.54], [0.21, 4.76, 40.93], [1.94, 2.84, 40.49], [1.93, 6.1, 39.55], [0.21, 2.37, 38.59], [0.21, 5.63, 37.76], [1.93, 3.77, 37.3], [1.93, 7.07, 36.48], [0.21, 3.32, 35.47], [0.21, 6.59, 34.65], [1.94, 4.72, 34.19], [0.21, 1.91, 33.38], [0.21, 4.26, 32.42], [-6.71, 7.45, 31.63], [1.89, 5.61, 31.09]], "relaxed_positions_A": [[-4.32, 6.59, 8.42], [-2.15, 7.8, 7.69], [-2.16, 9.18, 9.91], [4.32, 4.6, 10.08], [-4.32, 6.15, 12.24], [-2.16, 7.68, 12.15], [-2.16, 9.17, 14.34], [4.32, 4.58, 14.34], [-4.32, 6.11, 16.51], [-2.16, 7.64, 16.51], [-2.16, 9.17, 18.67], [4.32, 4.58, 18.67], [-4.32, 6.11, 20.83], [-2.16, 7.64, 20.83], [-2.16, 9.17, 22.99], [4.32, 4.58, 22.99], [-4.22, 6.27, 25.01], [-2.09, 7.76, 25.29], [-2.24, 9.33, 27.52], [4.05, 4.32, 27.01], [-3.24, 5.59, 29.21], [-1.55, 8.84, 30.14], [0.0, 0.48, 8.42], [2.17, 1.69, 7.69], [2.17, 3.07, 9.91], [0.0, 4.6, 10.08], [0.01, 0.04, 12.24], [2.16, 1.57, 12.15], [2.16, 3.06, 14.34], [0.0, 4.58, 14.34], [0.0, 0.0, 16.51], [-6.48, 7.64, 16.51], [2.16, 3.06, 18.67], [0.0, 4.58, 18.67], [0.0, 0.0, 20.83], [2.16, 1.53, 20.83], [2.16, 3.06, 22.99], [0.0, 4.58, 22.99], [0.01, 0.0, 25.07], [-6.49, 7.59, 25.03], [1.81, 2.68, 27.36], [-0.1, 4.69, 27.44], [-7.83, 6.63, 28.85], [3.62, 2.72, 30.21], [0.0, 6.59, 8.42], [2.17, 7.8, 7.69], [2.17, 9.18, 9.91], [0.0, 10.71, 10.08], [0.01, 6.15, 12.24], [2.16, 7.68, 12.15], [2.16, 9.17, 14.34], [0.0, 10.69, 14.34], [0.0, 6.11, 16.51], [2.16, 7.64, 16.51], [2.16, 9.17, 18.67], [0.0, 10.69, 18.67], [0.0, 6.11, 20.83], [2.16, 7.64, 20.83], [2.16, 9.17, 22.99], [0.0, 10.69, 22.99], [0.0, 6.11, 25.17], [2.12, 7.72, 25.28], [2.06, 9.27, 27.46], [-0.07, 10.82, 27.25], [0.24, 3.25, 29.81], [1.97, 8.84, 30.14], [4.33, 6.59, 8.42], [-2.15, 1.69, 7.69], [-2.16, 3.07, 9.91], [-4.32, 4.6, 10.08], [4.33, 6.15, 12.24], [-2.16, 1.57, 12.15], [-2.16, 3.06, 14.34], [-4.32, 4.58, 14.34], [4.32, 6.11, 16.51], [6.48, 7.64, 16.51], [-2.16, 3.06, 18.67], [-4.32, 4.58, 18.67], [4.32, 6.11, 20.83], [-2.16, 1.53, 20.83], [-2.16, 3.06, 22.99], [-4.32, 4.58, 22.99], [4.22, 6.14, 25.11], [6.44, 7.58, 25.14], [-2.19, 3.22, 27.05], [-4.39, 4.66, 27.1], [3.7, 5.57, 29.19], [-3.1, 2.69, 30.1], [0.21, 11.47, 42.76], [-1.5, 7.44, 41.58], [-1.51, 10.88, 40.97], [0.22, 8.96, 40.53], [-8.42, 6.11, 39.59], [-1.51, 8.49, 38.64], [7.13, 5.64, 37.8], [0.22, 9.89, 37.34], [0.22, 0.96, 36.52], [-1.5, 9.43, 35.48], [7.14, 6.59, 34.68], [0.22, 10.83, 34.17], [-1.51, 8.0, 33.39], [-1.52, 10.34, 32.33], [0.22, 7.46, 31.57], [0.23, 11.8, 31.18], [-4.97, 5.36, 42.76], [1.95, 7.44, 41.58], [-6.69, 4.77, 40.97], [3.68, 8.96, 40.53], [-4.97, 6.11, 39.59], [1.95, 8.49, 38.64], [-6.69, 5.64, 37.8], [-4.97, 3.78, 37.34], [-4.97, 7.07, 36.52], [1.95, 9.42, 35.48], [-6.7, 6.59, 34.69], [-4.96, 4.71, 34.2], [1.95, 7.99, 33.38], [1.96, 10.34, 32.34], [3.71, 7.45, 31.57], [-4.95, 5.65, 31.18], [-1.51, 5.36, 42.76], [5.41, 7.44, 41.58], [-3.24, 4.77, 40.97], [-1.51, 2.85, 40.53], [-1.51, 6.11, 39.59], [-3.23, 2.38, 38.64], [-3.24, 5.64, 37.8], [-1.51, 3.78, 37.34], [-1.51, 7.07, 36.52], [-3.24, 3.31, 35.5], [-3.23, 6.59, 34.69], [-1.52, 4.73, 34.22], [5.39, 7.99, 33.41], [-3.21, 4.21, 32.39], [-1.5, 1.32, 31.68], [-1.48, 5.62, 31.12], [5.4, 5.36, 42.76], [-4.96, 7.44, 41.58], [3.68, 4.77, 40.97], [-3.24, 8.96, 40.53], [5.4, 6.11, 39.59], [-4.96, 8.49, 38.64], [3.68, 5.64, 37.8], [-3.24, 9.89, 37.34], [5.4, 7.07, 36.52], [3.68, 3.32, 35.51], [3.67, 6.59, 34.69], [5.41, 4.72, 34.2], [-4.96, 7.99, 33.44], [3.66, 4.22, 32.41], [-3.26, 7.46, 31.61], [5.39, 5.64, 31.15], [1.94, 5.36, 42.76], [0.22, 1.33, 41.58], [0.22, 4.77, 40.97], [1.95, 2.85, 40.53], [1.95, 6.11, 39.59], [0.22, 2.38, 38.64], [0.22, 5.64, 37.8], [1.95, 3.78, 37.34], [1.95, 7.07, 36.52], [0.22, 3.32, 35.51], [0.22, 6.61, 34.68], [1.96, 4.73, 34.23], [0.22, 1.93, 33.41], [0.22, 4.28, 32.45], [-6.7, 7.45, 31.67], [1.91, 5.6, 31.1]], "largest_force_eV_per_A": 0.038}, "notes_on_the_results": {"warnings": ["The Fermi level has reached r²SCAN's own conduction band, whose carriers hold it back, so the barriers are less sure. The edges are read just behind the relaxed atoms.", "A negative barrier's size isn't reliable, since the edges were corrected after the charge had settled, and the k-mesh misses the band's extremum. It means that there is little or no barrier, and that the other is about the gap.", "The joined cell has rearranged, moving an atom of Cd in CdSe by 2.9 Å, and another search could end elsewhere.", "The crystals have begun to react or mix, and the values include that. These atoms have lost at least half of their shortest bonds to their own crystal, and are bonded to the other: 2 Se of CdSe (from Cd to Nb) and 1 Cd of CdSe (from Se to P)."]}, "run_times": ["structure search with the learned potential PET-MAD and D3 (168 atoms): 214 s on 16 vCPUs (Intel Xeon).", "r²SCAN+rVV10 potentials and edges of a bulk crystal in our DFT code (2 atoms): 6 s on 16 vCPUs (Intel Xeon).", "HSE06 band edges of a bulk crystal in our DFT code (2 atoms): 11 s on 16 vCPUs (Intel Xeon).", "r²SCAN+rVV10 relaxation of a slab in our DFT code, 5 runs (80 to 168 atoms): 47 to 1,243 s each on 16 vCPUs (AMD EPYC, Intel Xeon).", "r²SCAN+rVV10 single point of a slab in our DFT code, 2 runs (168 atoms): 330 to 445 s each on 60 vCPUs (AMD EPYC).", "r²SCAN+rVV10 single point of a slab in our DFT code, 3 runs (80 to 88 atoms): 62 to 265 s each on 16 vCPUs (AMD EPYC)."]}